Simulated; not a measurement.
{"series": "Ordered monolayers: R = octyl; bare monoclinic HfO₂(-111); 2.29 molecules per nm²", "what_changes": "the head", "about": "These values are gathered from the members' own records, and the series may have further members that aren't given here. A pair of members is compared in the methods that have both. The methods disagree on it if two put it in opposite orders, each by more than any stated margin, and it's otherwise too close to tell if one is within that margin. Signs are counted likewise. A percentage is null where the mean size is within the margin. Agreement between methods doesn't show that they're right.", "quantities": [{"quantity": "the energy of the equation, per molecule, in eV", "methods_and_checks": ["Plane-wave PAW DFT in VASP 6.6.1, at 0 K with no vibrations. rev-vdW-DF2 relaxed the structures, and r²SCAN+rVV10, optB88-vdW and BEEF-vdW are single points on those. These calculations missed our marks against measured monolayers, as their changes of work function are off by 69 to 87%, mostly too negative, and their energies are unchecked. A second, harder search of 55 random layers found a packing over 0.1 eV lower for 3 of them, by up to 0.3 eV (16%). It moved their changes of work function, which depend strongly on the packing, by about 0.14 eV (12%) on average, and by up to 1.6 eV."], "members": [{"member": "R–COOH → RCOO* + H*", "rev-vdW-DF2": -3.15, "r²SCAN+rVV10": -3.52, "optB88-vdW": -3.54, "BEEF-vdW": -2.44}, {"member": "R–NH₂ → RNH₂*", "rev-vdW-DF2": -1.97, "r²SCAN+rVV10": -2.12, "optB88-vdW": -2.3, "BEEF-vdW": -1.57}, {"member": "R–OH → RO* + H*", "rev-vdW-DF2": -2.13, "r²SCAN+rVV10": -2.31, "optB88-vdW": -2.43, "BEEF-vdW": -1.69}, {"member": "R–PO(OH)₂ → RPO₃H* + H*", "note": "Protons moved as it relaxed. In each cell the molecules have given 2 to the face, where by the equation they give 1. The values are of the relaxed structure.", "rev-vdW-DF2": -4.08, "r²SCAN+rVV10": -4.54, "optB88-vdW": -4.41, "BEEF-vdW": -3.4}, {"member": "R–SH → RS* + H*", "rev-vdW-DF2": -2.16, "r²SCAN+rVV10": -2.43, "optB88-vdW": -2.45, "BEEF-vdW": -1.53}, {"member": "R–SO₃H → RSO₃* + H*", "rev-vdW-DF2": -3.71, "r²SCAN+rVV10": -4.07, "optB88-vdW": -4.1, "BEEF-vdW": -3.18}], "agreement": {"margin": 0.1, "all methods": {"on_each_member's_sign": {"agree": 6, "disagree": 0}, "on_each_pair's_order": {"agree": 13, "disagree": 1, "too_close_to_tell": 1}}, "r²SCAN+rVV10 against rev-vdW-DF2": {"on_each_member's_sign": {"agree": 6, "disagree": 0}, "on_each_pair's_order": {"agree": 14, "disagree": 0, "too_close_to_tell": 1}, "mean_difference": -0.298, "mean_absolute_difference_as_percent_of_the_mean_size": 10.4, "mean_absolute_difference_in_changes_between_members_as_percent_of_their_mean_size": 13.6}, "optB88-vdW against rev-vdW-DF2": {"on_each_member's_sign": {"agree": 6, "disagree": 0}, "on_each_pair's_order": {"agree": 14, "disagree": 0, "too_close_to_tell": 1}, "mean_difference": -0.338, "mean_absolute_difference_as_percent_of_the_mean_size": 11.8, "mean_absolute_difference_in_changes_between_members_as_percent_of_their_mean_size": 4.7}, "BEEF-vdW against rev-vdW-DF2": {"on_each_member's_sign": {"agree": 6, "disagree": 0}, "on_each_pair's_order": {"agree": 13, "disagree": 0, "too_close_to_tell": 2}, "mean_difference": 0.565, "mean_absolute_difference_as_percent_of_the_mean_size": 19.7, "mean_absolute_difference_in_changes_between_members_as_percent_of_their_mean_size": 14.6}}}, {"quantity": "the change of work function, in eV", "methods_and_checks": ["Plane-wave PAW DFT in VASP 6.6.1, at 0 K with no vibrations. rev-vdW-DF2 relaxed the structures, and r²SCAN+rVV10, optB88-vdW and BEEF-vdW are single points on those. These calculations missed our marks against measured monolayers, as their changes of work function are off by 69 to 87%, mostly too negative, and their energies are unchecked. A second, harder search of 55 random layers found a packing over 0.1 eV lower for 3 of them, by up to 0.3 eV (16%). It moved their changes of work function, which depend strongly on the packing, by about 0.14 eV (12%) on average, and by up to 1.6 eV."], "members": [{"member": "R–COOH → RCOO* + H*", "rev-vdW-DF2": -1.33, "r²SCAN+rVV10": -1.33, "optB88-vdW": -1.33, "BEEF-vdW": -1.26}, {"member": "R–NH₂ → RNH₂*", "rev-vdW-DF2": -1.51, "r²SCAN+rVV10": -1.52, "optB88-vdW": -1.51, "BEEF-vdW": -1.5}, {"member": "R–OH → RO* + H*", "rev-vdW-DF2": -0.82, "r²SCAN+rVV10": -0.8, "optB88-vdW": -0.82, "BEEF-vdW": -0.75}, {"member": "R–PO(OH)₂ → RPO₃H* + H*", "note": "Protons moved as it relaxed. In each cell the molecules have given 2 to the face, where by the equation they give 1. The values are of the relaxed structure.", "rev-vdW-DF2": -1.29, "r²SCAN+rVV10": -1.25, "optB88-vdW": -1.28, "BEEF-vdW": -1.18}, {"member": "R–SH → RS* + H*", "rev-vdW-DF2": -0.89, "r²SCAN+rVV10": -0.86, "optB88-vdW": -0.88, "BEEF-vdW": -0.81}, {"member": "R–SO₃H → RSO₃* + H*", "rev-vdW-DF2": -1.35, "r²SCAN+rVV10": -1.33, "optB88-vdW": -1.35, "BEEF-vdW": -1.27}], "agreement": {"margin": 0.3, "all methods": {"on_each_member's_sign": {"agree": 6, "disagree": 0}, "on_each_pair's_order": {"agree": 8, "disagree": 0, "too_close_to_tell": 7}}, "r²SCAN+rVV10 against rev-vdW-DF2": {"on_each_member's_sign": {"agree": 6, "disagree": 0}, "on_each_pair's_order": {"agree": 8, "disagree": 0, "too_close_to_tell": 7}, "mean_difference": 0.0167, "mean_absolute_difference_as_percent_of_the_mean_size": 1.7, "mean_absolute_difference_in_changes_between_members_as_percent_of_their_mean_size": 7.0}, "optB88-vdW against rev-vdW-DF2": {"on_each_member's_sign": {"agree": 6, "disagree": 0}, "on_each_pair's_order": {"agree": 8, "disagree": 0, "too_close_to_tell": 7}, "mean_difference": 0.00333, "mean_absolute_difference_as_percent_of_the_mean_size": 0.3, "mean_absolute_difference_in_changes_between_members_as_percent_of_their_mean_size": 1.6}, "BEEF-vdW against rev-vdW-DF2": {"on_each_member's_sign": {"agree": 6, "disagree": 0}, "on_each_pair's_order": {"agree": 8, "disagree": 0, "too_close_to_tell": 7}, "mean_difference": 0.07, "mean_absolute_difference_as_percent_of_the_mean_size": 5.8, "mean_absolute_difference_in_changes_between_members_as_percent_of_their_mean_size": 11.1}}}]}